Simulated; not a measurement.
{"series": "Wet etching by F⁻, with 1 further water molecule: SiF₃ bound to another Si through O", "what_changes": "the group that leaves", "about": "These values are gathered from the members' own records, and the series may have further members that aren't given here. A pair of members is compared in the methods that have both. The methods disagree on it if two put it in opposite orders, each by more than any stated margin, and it's otherwise too close to tell if one is within that margin. Signs are counted likewise. A percentage is null where the mean size is within the margin. Agreement between methods doesn't show that they're right.", "quantities": [{"quantity": "the free-energy barrier at 25 °C, in kJ/mol, as the largest rise from the separate reactants, their complex or an intermediate", "methods_and_checks": ["Each cluster is a free molecule, whose name gives the bond that breaks after a dash, or as atoms 1 and 2 of its SMILES, and one step's rate isn't a film's etch rate. The functionals' values are def2-TZVPD single points by PySCF 2.15.1, in SMD water unless another continuum is named, on B3LYP-D4's structures, which a learned potential proposed, and with B3LYP-D4's vibrations. Any CCSD(T) is Psi4 1.11's DLPNO, with MP2's correction to the basis limit and ωB97M-V's solvation. The separate reactants are the cluster alone, and the etchant with its waters, each at 1 mol/L but for water, which is pure. Every method's barrier is along the path whose top is the lowest found by ωB97M-V, though it may start from a minimum beside that path, and every method's highest free energy is on that same path, which needn't be the lowest by the other methods. These calculations missed their check against measurements. ωB97M-V's barriers are 13 kJ/mol (17%) off on average for molecules in water, and order 49 of 53 clearly different pairs rightly, but its differences are about as far off as the measured ones are large. Against films' etch rates it's 27 kJ/mol (30%) off for Si, Ge and their compounds, and 44 (54%) too low for metals' oxides. It orders only 24 of 35 clear pairs of films rightly, and wrongly makes nitride faster than silica in dilute HF, and Ge slower than Si in H₂O₂.", "The continuum alone hydrates a small ion too weakly, so with few waters the separate reactants lie too high, by tens of kJ/mol where there are none, and the levels above them are too low. The barrier can still be much higher, with so little water to carry a proton or hydrate the group that leaves."], "members": [{"member": "SiF₃–OSiH₃", "note": "Associative.", "ωB97M-V": 74.7, "PBE0-D3(BJ)": 73.2, "r²SCAN-D4": 67.0, "LC-ωPBE-D3(BJ)": 72.7, "CCSD(T)": 84.4, "ωB97M-V in C-PCM": 73.5}, {"member": "SiF₃–OSi(OH)₃", "note": "Associative.", "ωB97M-V": 70.4, "PBE0-D3(BJ)": 71.7, "r²SCAN-D4": 64.3, "LC-ωPBE-D3(BJ)": 68.8, "CCSD(T)": 81.0, "ωB97M-V in C-PCM": 70.4}], "agreement": {"margin": 4.0, "all methods": {"on_each_member's_sign": {"agree": 2, "disagree": 0}, "on_each_pair's_order": {"agree": 0, "disagree": 0, "too_close_to_tell": 1}}, "PBE0-D3(BJ) against ωB97M-V": {"on_each_member's_sign": {"agree": 2, "disagree": 0}, "on_each_pair's_order": {"agree": 0, "disagree": 0, "too_close_to_tell": 1}, "mean_difference": -0.1, "mean_absolute_difference_as_percent_of_the_mean_size": 1.9, "mean_absolute_difference_in_changes_between_members_as_percent_of_their_mean_size": 65.1}, "r²SCAN-D4 against ωB97M-V": {"on_each_member's_sign": {"agree": 2, "disagree": 0}, "on_each_pair's_order": {"agree": 0, "disagree": 0, "too_close_to_tell": 1}, "mean_difference": -6.9, "mean_absolute_difference_as_percent_of_the_mean_size": 9.5, "mean_absolute_difference_in_changes_between_members_as_percent_of_their_mean_size": 37.2}, "LC-ωPBE-D3(BJ) against ωB97M-V": {"on_each_member's_sign": {"agree": 2, "disagree": 0}, "on_each_pair's_order": {"agree": 0, "disagree": 0, "too_close_to_tell": 1}, "mean_difference": -1.8, "mean_absolute_difference_as_percent_of_the_mean_size": 2.5, "mean_absolute_difference_in_changes_between_members_as_percent_of_their_mean_size": 9.3}, "CCSD(T) against ωB97M-V": {"on_each_member's_sign": {"agree": 2, "disagree": 0}, "on_each_pair's_order": {"agree": 0, "disagree": 0, "too_close_to_tell": 1}, "mean_difference": 10.1, "mean_absolute_difference_as_percent_of_the_mean_size": 14.0, "mean_absolute_difference_in_changes_between_members_as_percent_of_their_mean_size": 20.9}, "ωB97M-V in C-PCM against ωB97M-V": {"on_each_member's_sign": {"agree": 2, "disagree": 0}, "on_each_pair's_order": {"agree": 0, "disagree": 0, "too_close_to_tell": 1}, "mean_difference": -0.6, "mean_absolute_difference_as_percent_of_the_mean_size": 0.8, "mean_absolute_difference_in_changes_between_members_as_percent_of_their_mean_size": 27.9}}}, {"quantity": "the path's highest free energy above the separate reactants at 25 °C, in kJ/mol", "methods_and_checks": ["Each cluster is a free molecule, whose name gives the bond that breaks after a dash, or as atoms 1 and 2 of its SMILES, and one step's rate isn't a film's etch rate. The functionals' values are def2-TZVPD single points by PySCF 2.15.1, in SMD water unless another continuum is named, on B3LYP-D4's structures, which a learned potential proposed, and with B3LYP-D4's vibrations. Any CCSD(T) is Psi4 1.11's DLPNO, with MP2's correction to the basis limit and ωB97M-V's solvation. The separate reactants are the cluster alone, and the etchant with its waters, each at 1 mol/L but for water, which is pure. Every method's barrier is along the path whose top is the lowest found by ωB97M-V, though it may start from a minimum beside that path, and every method's highest free energy is on that same path, which needn't be the lowest by the other methods. These calculations missed their check against measurements. ωB97M-V's barriers are 13 kJ/mol (17%) off on average for molecules in water, and order 49 of 53 clearly different pairs rightly, but its differences are about as far off as the measured ones are large. Against films' etch rates it's 27 kJ/mol (30%) off for Si, Ge and their compounds, and 44 (54%) too low for metals' oxides. It orders only 24 of 35 clear pairs of films rightly, and wrongly makes nitride faster than silica in dilute HF, and Ge slower than Si in H₂O₂.", "The continuum alone hydrates a small ion too weakly, so with few waters the separate reactants lie too high, by tens of kJ/mol where there are none, and the levels above them are too low. The barrier can still be much higher, with so little water to carry a proton or hydrate the group that leaves."], "members": [{"member": "SiF₃–OSiH₃", "ωB97M-V": 26.6, "PBE0-D3(BJ)": 29.5, "r²SCAN-D4": 24.9, "LC-ωPBE-D3(BJ)": 30.4, "CCSD(T)": 29.2, "ωB97M-V in C-PCM": 29.2}, {"member": "SiF₃–OSi(OH)₃", "ωB97M-V": -6.4, "PBE0-D3(BJ)": 0.5, "r²SCAN-D4": -14.5, "LC-ωPBE-D3(BJ)": -0.6, "CCSD(T)": 5.4, "ωB97M-V in C-PCM": -6.9}], "agreement": {"margin": 4.0, "all methods": {"on_each_member's_sign": {"agree": 1, "disagree": 1}, "on_each_pair's_order": {"agree": 1, "disagree": 0}}, "PBE0-D3(BJ) against ωB97M-V": {"on_each_member's_sign": {"agree": 1, "disagree": 0, "too_close_to_tell": 1}, "on_each_pair's_order": {"agree": 1, "disagree": 0}, "mean_difference": 4.9, "mean_absolute_difference_as_percent_of_the_mean_size": 29.7, "mean_absolute_difference_in_changes_between_members_as_percent_of_their_mean_size": 12.1}, "r²SCAN-D4 against ωB97M-V": {"on_each_member's_sign": {"agree": 2, "disagree": 0}, "on_each_pair's_order": {"agree": 1, "disagree": 0}, "mean_difference": -4.9, "mean_absolute_difference_as_percent_of_the_mean_size": 29.7, "mean_absolute_difference_in_changes_between_members_as_percent_of_their_mean_size": 19.4}, "LC-ωPBE-D3(BJ) against ωB97M-V": {"on_each_member's_sign": {"agree": 1, "disagree": 0, "too_close_to_tell": 1}, "on_each_pair's_order": {"agree": 1, "disagree": 0}, "mean_difference": 4.8, "mean_absolute_difference_as_percent_of_the_mean_size": 29.1, "mean_absolute_difference_in_changes_between_members_as_percent_of_their_mean_size": 6.1}, "CCSD(T) against ωB97M-V": {"on_each_member's_sign": {"agree": 1, "disagree": 1}, "on_each_pair's_order": {"agree": 1, "disagree": 0}, "mean_difference": 7.2, "mean_absolute_difference_as_percent_of_the_mean_size": 43.6, "mean_absolute_difference_in_changes_between_members_as_percent_of_their_mean_size": 27.9}, "ωB97M-V in C-PCM against ωB97M-V": {"on_each_member's_sign": {"agree": 2, "disagree": 0}, "on_each_pair's_order": {"agree": 1, "disagree": 0}, "mean_difference": 1.05, "mean_absolute_difference_as_percent_of_the_mean_size": 9.4, "mean_absolute_difference_in_changes_between_members_as_percent_of_their_mean_size": 9.4}}}]}